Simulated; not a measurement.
{"material": "Pm-3m SrZrO₃(110) on P2₁/c SrBiO₃(010)", "family": "junctions of semiconductors and insulators", "design": {"substrate": "SrBiO3", "film": "SrZrO3 Pm-3m", "fit": 1}, "method": "One abrupt interface between two stoichiometric slabs in vacuum, at 0 K, with the film strained to the substrate. Indices are on the axes of each space group's standard setting. Each crystal was relaxed beforehand in r²SCAN+rVV10 in VASP. The learned potential PET-MAD ranked its faces and endings, and with D3 chose the arrangement, and but for magnetic metals and some other magnets set the film's thinning and inner displacements and each slab's far face, which DFT holds as they are. r²SCAN+rVV10 in our DFT code (PAW, 480 eV, dipole correction) relaxed up to 6 Å on each side of the interface, and the same atoms of each slab alone, for up to three pairs of endings. The values are those of the pair with the highest work of separation less the cost of its two cuts, which is the potential's less what the bare slabs gain in DFT. Band edges are those of the unstrained bulk crystals in HSE06, plus any spin–orbit shift from r²SCAN in VASP, lined up by the atoms' potentials in each slab's middle, and followed to the interface along any field there.", "check_against_measurements": {"summary": "The valence offsets were compared with published measurements on 103 pairs, whatever face was measured, and the conduction offsets on 40, many of them derived from measured gaps. They were 0.91 and 0.93 eV off (root mean square). Half of the valence offsets were within 0.38 eV, but 19 missed by over 1 eV, and the worst by 3.9 eV. Sorted afterwards, those with a face that is said to be made neutral by a partly filled plane, or with a warning of a field, did no better than predicting no change, and those with a gap of over 6 eV were about 1.2 eV off. The work and the dipole are unchecked. About a fifth of the library was added after this comparison: most of its magnets, ordered alloys and semimetals, every crystal of over 24 atoms, and those with Pr, Nd or a noble gas.", "properties": {"valence offset": {"bar": "missed, with a mean error in a change of 0.92 eV, against a bar of 0.35 and 1.76 for predicting no change", "least_change_taken_as_resolved": "0.95 eV"}, "conduction offset": {"bar": "missed, with a mean error in a change of 0.70 eV, against a bar of 0.35 and 1.42 for predicting no change", "least_change_taken_as_resolved": "0.95 eV"}}}, "warnings": ["Spin–orbit coupling may close or invert SrBiO₃'s gap, which these edges don't allow for, so they may be out by a few tenths of an eV.", "Nothing tests how far the two crystals would react in time, or whether this interface could be grown. Other faces, endings or oxygen contents can give very different values."], "caution": "Some of these results are doubtful; see the notes after them.", "substrate": {"formula": "SrBiO3", "space_group": "P2_1/c", "lattice_lengths_A": [5.937, 6.121, 10.35], "face": "(010)", "cells_in_the_ending": 1, "outer_planes_before_relaxing": "O₂, SrO at 1.0 Å, Bi₂O at 1.4 Å, Sr at 1.6 Å", "on_the_relaxed_bare_face": "each element's outermost atom lies at a depth of 0.0 Å for O, 0.7 Å for Sr and 0.8 Å for Bi", "hse06_gap_eV": 1.09, "r2scan_rvv10_gap_without_spin_orbit_coupling_eV": 0.68, "spin_orbit_coupling_included": true, "bare_ionisation_energy_eV": 5.26, "bare_electron_affinity_eV": 4.17}, "film": {"formula": "SrZrO3", "space_group": "Pm-3m", "lattice_lengths_A": [4.14, 4.14, 4.14], "face": "(110)", "cells_in_the_ending": 1, "outer_planes_before_relaxing": "O, SrZrO at 1.5 Å, O₂ at 2.9 Å (the cut goes through a plane of O₂, and leaves it partly filled, with O)", "on_the_relaxed_bare_face": "each element's outermost atom lies at a depth of 0.0 Å for O, 0.9 Å for Sr and 1.0 Å for Zr", "note": "The lattice lengths are the unstrained crystal's, and the bare levels the strained film's.", "hse06_gap_eV": 4.85, "r2scan_rvv10_gap_without_spin_orbit_coupling_eV": 3.9, "spin_orbit_coupling_included": true, "bare_ionisation_energy_eV": 6.98, "bare_electron_affinity_eV": 2.13}, "fit": "2 cells of SrZrO₃(110) on 1 of SrBiO₃(010), with [1-10] along [100], in 50.3 Å² and 150 atoms; the film is strained by +2.4% and +1.4% in the plane and −1.1% along its normal", "values": {"valence_offset_eV": -1.59, "conduction_offset_eV": 2.17, "work_of_separation_J_per_m2": 2.36, "shortest_distance_across_A": 2.06, "interface_dipole_eV": 0.13, "alignment": "straddling (type I), with the lower conduction edge in SrBiO₃ and the higher valence edge in SrBiO₃"}, "standard_errors": {}, "definitions": {"valence_offset_eV": "The film's valence edge less the substrate's.", "conduction_offset_eV": "The film's conduction edge less the substrate's.", "work_of_separation_J_per_m2": "The energy to part the interface into two relaxed slabs, with the film still strained.", "shortest_distance_across_A": "The shortest distance between an atom of the substrate and one of the film.", "interface_dipole_eV": "How far joining raises the film's levels against the substrate's, from where a common vacuum level puts them."}, "search": ["the learned potential PET-MAD, with D3's dispersion, relaxed 32 placings of 2 pairs of endings, and has a work of separation of 2.42 J/m² for this one", "SrBiO₃ ends, before relaxing and in one cell of its face, in O₂, SrO at 1.0 Å, Bi₂O at 1.4 Å, Sr at 1.6 Å", "SrZrO₃ ends, before relaxing and in one cell of its face, in O, SrZrO at 1.5 Å, O₂ at 2.9 Å (the cut goes through a plane of O₂, and leaves it partly filled, with O)"], "other_endings": ["in the same DFT with SrBiO₃ ending in O, O at 0.6 Å, SrO at 1.6 Å, Bi₂O at 2.0 Å (the cut goes through a plane of O₂, and leaves it partly filled, with O), which ranks 0.77 J/m² behind: valence offset −1.05 eV, conduction offset +2.71 eV, dipole +0.59 eV and work of separation 1.61 J/m², with a bare ionisation energy of 5.34 eV for SrBiO₃ and Zr–O nearest across (its joined cell's furthest atom, of O, moved 1.21 Å; less sure, for a rearranged joined cell and the start of a reaction or of mixing)"], "bonding": "shortest distance across 2.06 Å (Zr–O, the film's atom first); contacts within 1.17 times their covalent radii and 0.7 Å of both atoms' shortest: Zr–O 4.0 per nm² at 2.06–2.13 Å, O–Bi 4.0 per nm² at 2.15–2.22 Å, Sr–O 2.0 per nm² at 2.62 Å, O–Sr 6.0 per nm² at 2.65–2.78 Å", "structure": {"cell_A": [[5.937, 0.0, 0.0], [-0.0, 8.479, 0.0], [0.0, 0.0, 57.6]], "symbols": "O O Sr O Bi Bi O Sr O O O O Sr O Bi Bi O Sr O O O O Sr O Bi Bi O Sr O O O O Sr O Bi Bi O Sr O O O O Sr O Bi Bi O Sr O O O O Sr O Bi Bi O Sr O O O O Sr O Bi Bi O Sr O O O O Sr O Bi Bi O Sr O O O Sr Zr O O O Sr Zr O O O Sr Zr O O O Sr Zr O O O Sr Zr O O O Sr Zr O O O Sr Zr O O O Sr Zr O O O Sr Zr O O O Sr Zr O O O Sr Zr O O O Sr Zr O O O Sr Zr O O O Sr Zr O O", "substrate_atoms": 80, "positions_from_the_learned_potential_A": [[2.2, 4.13, 7.1], [2.02, 0.18, 7.17], [3.01, 6.36, 7.77], [5.59, 2.02, 7.75], [0.25, 0.07, 8.15], [0.3, 4.19, 7.84], [0.53, 6.46, 8.21], [3.16, 2.16, 8.14], [4.3, 8.16, 9.0], [4.08, 4.81, 9.39], [0.99, 0.39, 10.03], [1.09, 3.92, 9.86], [5.82, 6.31, 10.71], [3.49, 2.25, 10.73], [2.94, 4.28, 11.01], [2.95, 0.02, 11.06], [2.32, 6.28, 11.32], [0.01, 2.21, 11.35], [4.69, 4.68, 12.2], [4.83, 7.99, 12.33], [1.86, 3.75, 12.78], [1.72, 0.44, 12.92], [3.05, 6.37, 13.78], [5.32, 2.02, 13.83], [0.0, 0.0, 14.09], [5.94, 4.24, 14.09], [0.62, 6.46, 14.34], [2.89, 2.11, 14.4], [4.22, 8.04, 15.26], [4.08, 4.73, 15.39], [1.11, 0.49, 15.84], [1.25, 3.8, 15.98], [5.86, 6.35, 16.84], [3.58, 2.22, 16.89], [2.97, 4.24, 17.15], [2.97, 0.0, 17.15], [2.35, 6.26, 17.4], [0.08, 2.13, 17.46], [4.69, 4.68, 18.32], [4.83, 7.99, 18.45], [1.86, 3.75, 18.9], [1.72, 0.44, 19.04], [3.05, 6.37, 19.9], [5.32, 2.02, 19.95], [0.0, 0.0, 20.21], [5.94, 4.24, 20.21], [0.62, 6.46, 20.46], [2.89, 2.11, 20.52], [4.22, 8.04, 21.38], [4.08, 4.73, 21.51], [1.11, 0.49, 21.96], [1.25, 3.8, 22.1], [5.86, 6.35, 22.96], [3.58, 2.22, 23.01], [2.97, 4.24, 23.27], [2.97, 0.0, 23.27], [2.35, 6.26, 23.52], [0.08, 2.13, 23.58], [4.69, 4.68, 24.44], [4.83, 7.99, 24.57], [1.86, 3.75, 25.03], [1.72, 0.44, 25.16], [3.07, 6.37, 26.0], [5.31, 2.03, 26.07], [0.0, 0.0, 26.31], [0.02, 4.25, 26.31], [0.64, 6.47, 26.6], [2.88, 2.1, 26.66], [4.24, 8.05, 27.46], [4.11, 4.77, 27.72], [1.08, 0.52, 28.04], [1.29, 3.82, 28.19], [5.84, 6.37, 29.09], [3.53, 2.25, 29.29], [2.95, 4.27, 29.4], [2.95, 8.45, 29.37], [2.36, 6.26, 29.73], [0.07, 2.13, 29.64], [4.68, 4.63, 30.65], [4.77, 8.05, 30.67], [1.83, 4.23, 50.5], [3.03, 2.12, 49.64], [0.16, 4.23, 49.56], [5.69, 2.12, 49.65], [4.05, 4.23, 48.49], [1.05, 4.23, 47.82], [0.15, 2.11, 46.61], [2.97, 4.24, 46.78], [2.84, 2.12, 46.75], [1.46, 4.23, 45.29], [4.43, 4.23, 45.29], [2.94, 2.11, 43.85], [5.91, 4.23, 43.85], [5.91, 2.11, 43.85], [4.43, 4.23, 42.4], [1.46, 4.23, 42.4], [5.91, 2.11, 40.95], [2.94, 4.23, 40.95], [2.94, 2.11, 40.95], [1.46, 4.23, 39.51], [4.43, 4.23, 39.51], [2.94, 2.11, 38.06], [5.91, 4.23, 38.06], [5.91, 2.11, 38.06], [4.43, 4.23, 36.61], [1.46, 4.23, 36.61], [5.89, 2.11, 35.22], [2.94, 4.24, 35.15], [3.22, 2.12, 35.17], [1.3, 3.87, 33.89], [4.27, 4.47, 33.57], [2.93, 2.12, 32.48], [0.01, 4.26, 32.32], [5.5, 2.13, 32.25], [1.69, 3.83, 31.09], [1.83, 8.47, 50.5], [3.03, 6.36, 49.64], [0.16, 8.47, 49.56], [5.69, 6.35, 49.65], [4.05, 8.47, 48.49], [1.05, 8.47, 47.82], [0.15, 6.35, 46.61], [2.97, 8.47, 46.78], [2.84, 6.35, 46.75], [1.46, 8.47, 45.29], [4.43, 8.47, 45.29], [2.94, 6.35, 43.85], [5.91, 8.47, 43.85], [5.91, 6.35, 43.85], [4.43, 8.47, 42.4], [1.46, 8.47, 42.4], [5.91, 6.35, 40.95], [2.94, 8.47, 40.95], [2.94, 6.35, 40.95], [1.46, 8.47, 39.51], [4.43, 8.47, 39.51], [2.94, 6.35, 38.06], [5.91, 8.47, 38.06], [5.91, 6.35, 38.06], [4.43, 8.47, 36.61], [1.46, 8.47, 36.61], [0.09, 6.41, 35.17], [2.93, 0.0, 35.15], [2.71, 6.35, 35.18], [1.27, 0.32, 33.93], [4.27, 8.24, 33.58], [3.03, 6.37, 32.24], [0.01, 8.47, 32.3], [0.42, 6.34, 32.56], [1.66, 0.41, 31.15]], "relaxed_positions_A": [[2.2, 4.13, 7.1], [2.02, 0.18, 7.17], [3.01, 6.36, 7.77], [5.59, 2.02, 7.75], [0.25, 0.07, 8.15], [0.3, 4.19, 7.84], [0.53, 6.46, 8.21], [3.16, 2.16, 8.14], [4.3, 8.16, 9.0], [4.08, 4.81, 9.39], [0.99, 0.39, 10.03], [1.09, 3.92, 9.86], [5.82, 6.31, 10.71], [3.49, 2.25, 10.73], [2.94, 4.28, 11.01], [2.95, 0.02, 11.06], [2.32, 6.28, 11.32], [0.01, 2.21, 11.35], [4.69, 4.68, 12.2], [4.83, 7.99, 12.33], [1.86, 3.75, 12.78], [1.72, 0.44, 12.92], [3.05, 6.37, 13.78], [5.32, 2.02, 13.83], [0.0, 0.0, 14.09], [5.94, 4.24, 14.09], [0.62, 6.46, 14.34], [2.89, 2.11, 14.4], [4.22, 8.04, 15.26], [4.08, 4.73, 15.39], [1.11, 0.49, 15.84], [1.25, 3.8, 15.98], [5.86, 6.35, 16.84], [3.58, 2.22, 16.89], [2.97, 4.24, 17.15], [2.97, 0.0, 17.15], [2.35, 6.26, 17.4], [0.08, 2.13, 17.46], [4.69, 4.68, 18.32], [4.83, 7.99, 18.45], [1.86, 3.75, 18.9], [1.72, 0.44, 19.04], [3.05, 6.37, 19.9], [5.32, 2.02, 19.95], [0.0, 0.0, 20.21], [5.94, 4.24, 20.21], [0.62, 6.46, 20.46], [2.89, 2.11, 20.52], [4.22, 8.04, 21.38], [4.08, 4.73, 21.51], [1.11, 0.49, 21.96], [1.25, 3.8, 22.1], [5.86, 6.35, 22.96], [3.58, 2.22, 23.01], [2.97, 4.24, 23.27], [2.97, 0.0, 23.27], [2.35, 6.26, 23.52], [0.08, 2.13, 23.58], [4.69, 4.68, 24.44], [4.83, 7.99, 24.57], [1.86, 3.75, 25.03], [1.72, 0.44, 25.16], [3.07, 6.36, 26.01], [5.3, 2.03, 26.07], [0.0, 0.0, 26.32], [0.02, 4.25, 26.32], [0.65, 6.47, 26.61], [2.88, 2.09, 26.66], [4.24, 8.04, 27.46], [4.12, 4.77, 27.72], [1.08, 0.53, 28.05], [1.29, 3.81, 28.18], [5.84, 6.37, 29.11], [3.53, 2.25, 29.28], [2.95, 4.27, 29.41], [2.95, 8.45, 29.38], [2.36, 6.26, 29.73], [0.07, 2.13, 29.66], [4.68, 4.63, 30.66], [4.76, 8.06, 30.67], [1.83, 4.23, 50.51], [3.03, 2.12, 49.64], [0.16, 4.23, 49.56], [5.69, 2.12, 49.65], [4.05, 4.23, 48.49], [1.05, 4.23, 47.82], [0.15, 2.11, 46.61], [2.97, 4.24, 46.79], [2.84, 2.12, 46.75], [1.46, 4.23, 45.3], [4.43, 4.23, 45.3], [2.94, 2.11, 43.85], [5.91, 4.23, 43.85], [5.91, 2.11, 43.85], [4.43, 4.23, 42.4], [1.46, 4.23, 42.4], [5.91, 2.11, 40.96], [2.94, 4.23, 40.96], [2.94, 2.11, 40.96], [1.46, 4.23, 39.51], [4.43, 4.23, 39.51], [2.94, 2.11, 38.06], [5.91, 4.23, 38.06], [5.91, 2.11, 38.06], [4.43, 4.23, 36.61], [1.46, 4.23, 36.61], [5.89, 2.11, 35.24], [2.94, 4.24, 35.17], [3.21, 2.12, 35.17], [1.3, 3.87, 33.88], [4.28, 4.47, 33.57], [2.93, 2.12, 32.49], [0.0, 4.26, 32.33], [5.49, 2.13, 32.26], [1.68, 3.82, 31.08], [1.83, 8.47, 50.51], [3.03, 6.36, 49.64], [0.16, 8.47, 49.56], [5.69, 6.35, 49.65], [4.05, 8.47, 48.49], [1.05, 8.47, 47.82], [0.15, 6.35, 46.61], [2.97, 8.47, 46.79], [2.84, 6.35, 46.75], [1.46, 8.47, 45.3], [4.43, 8.47, 45.3], [2.94, 6.35, 43.85], [5.91, 8.47, 43.85], [5.91, 6.35, 43.85], [4.43, 8.47, 42.4], [1.46, 8.47, 42.4], [5.91, 6.35, 40.96], [2.94, 8.47, 40.96], [2.94, 6.35, 40.96], [1.46, 8.47, 39.51], [4.43, 8.47, 39.51], [2.94, 6.35, 38.06], [5.91, 8.47, 38.06], [5.91, 6.35, 38.06], [4.43, 8.47, 36.61], [1.46, 8.47, 36.61], [0.09, 6.4, 35.19], [2.93, -0.0, 35.16], [2.71, 6.35, 35.16], [1.28, 0.33, 33.93], [4.26, 8.24, 33.58], [3.02, 6.37, 32.26], [0.01, 8.46, 32.31], [0.41, 6.34, 32.55], [1.66, 0.4, 31.14]], "largest_force_eV_per_A": 0.03}, "notes_on_the_results": {"warnings": ["SrZrO₃'s bare levels, and so the dipole, are those of its partly filled plane, and may be far from a real surface's. So may the line-up, where the crystals hardly bond."]}, "run_times": ["structure search with the learned potential PET-MAD and D3 (150 atoms): 581 s on 16 vCPUs (AMD EPYC).", "r²SCAN+rVV10 potentials and edges of a bulk crystal in our DFT code, 2 runs (5 to 20 atoms): 4 to 9 s each on 16 vCPUs (AMD EPYC).", "HSE06 band edges of a bulk crystal in our DFT code (20 atoms): 9 s on 60 vCPUs (AMD EPYC).", "HSE06 band edges of a bulk crystal in our DFT code (5 atoms): 7 s on 16 vCPUs (AMD EPYC).", "r²SCAN+rVV10 relaxation of a slab in our DFT code, 5 runs (70 to 150 atoms): 42 to 662 s each on 16 vCPUs (AMD EPYC, Intel Xeon).", "r²SCAN+rVV10 single point of a slab in our DFT code, 5 runs (70 to 150 atoms): 37 to 316 s each on 16 vCPUs (AMD EPYC, Intel Xeon)."]}